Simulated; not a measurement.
{"formula": "Y3Ni4In4", "space_group": "Immm", "property": "Bader charges", "method": {"name": "r²SCAN, with Bader's analysis of the density", "program": "our DFT code", "known_error": "In our tests on over 100 crystals, our DFT code's and VASP's mean charges of an element differed by 0.01 e in the median, and by about 0.3 e at most, in perchlorates, where our DFT code's match a calculation with all the electrons."}, "notes": ["Sites are numbered by element in the order of the structure's list, and are given only where an element's atoms differ by 0.05 e or more.", "A Bader charge is not an oxidation state: in a salt it's usually smaller, and in an alloy it also counts how the atoms share the space.", "Our own script averages the atoms' charges, and gives any maximum of the density on a bond between two like atoms of a non-metal or metalloid to those atoms.", "Electrons between the atoms, as in an electride, count as an atom's unless the density has a maximum there."], "structure": {"cell": {"a": 3.885, "b": 7.72, "c": 14.409}, "sites": [["Y", "2a", 0, 0, 0], ["Y", "4j", 0.5, 0, 0.3841], ["Ni", "4h", 0, 0.1788, 0.5], ["Ni", "4i", 0, 0, 0.2308], ["In", "8l", 0, 0.3057, 0.3316]], "relaxed_in": "r²SCAN", "starting_structure": "a guess, made by putting other elements into a known structure and scaling its cell"}, "values": {"mean_charges_e": {"Y": 1.62, "Ni": -1.01, "In": -0.2}, "charges_of_unlike_sites_e": {"Y1": 1.67, "Y2": 1.59, "Ni1": -1.19, "Ni2": -0.84}, "mean_basin_volumes_Å3": {"Y": 16.3, "Ni": 19.5, "In": 22.3}}, "ground_state": {"method": "r²SCAN", "program": "our DFT code", "energy_above_hull_meV_per_atom": 98, "magnetic_order": "none"}, "run_times": {"this_property": ["Our DFT code, r²SCAN single point with Bader charges (11 atoms, 400 k-points): 43 s on 4 vCPUs (AMD EPYC)."]}}